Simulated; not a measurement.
{"formula": "Sr8RhSi2O14", "space_group": "C2", "property": "phonon spectrum", "method": {"name": "harmonic phonons by finite displacements in r²SCAN", "program": "The DFT code for the forces and phonopy 4.13 for the interpolation, with our own scripts for the force constants and sums", "known_error": "In our tests of r²SCAN on magnetic insulators, mostly with a U, the highest optical frequency at Γ, without any longitudinal shift, was typically 1% from the measured one and at worst 35% (17 crystals), and the entropy, which lacks the spins' part, up to 22% too low (4)."}, "notes": ["The force constants are from frozen waves at 8 distinct wavevectors, on a superlattice that is at least 11 Å across.", "Its magnetic state has less symmetry than its space group, as has any distortion that comes with it, which can split modes, and where it makes two kinds of one named point, the softer is listed.", "The LO–TO splitting is from Born charges and ε∞ found by perturbation theory with PBEsol+U, on the crystal as relaxed in PBEsol+U, with a U of 3.5 eV on Rh, so the longitudinal modes and the highest frequency are less sure than the rest.", "The optical frequencies at Γ are without the shift of the longitudinal modes.", "The sums over the modes are given whether or not the crystal survives to each temperature, and leave out anharmonicity, thermal expansion and the spins' part.", "An instability between the calculated wavevectors could be missed, as could a weak one to a uniform strain.", "The Debye temperature is that of a Debye spectrum with the same mean frequency, and can lie far from the usual one, which rests on the sound waves.", "The dispersion's lines are in the reciprocal axes of the conventional cell, and run from Γ up to the wave that doubles the primitive cell. A point with * is interpolated, which is least sure for the lowest branches, and can make a real mode imaginary. At ζ = 0 the longitudinal modes have their shift for that direction. The moments make some equivalent directions unlike. Each line is only one of those, and its indices don't say which.", "Wavevectors q are in the reciprocal axes of the conventional cell.", "The remaining notes are on the crystal's structure and ground state.", "r²SCAN can choose the wrong magnetic order, or give one to a crystal that really has none."], "caution": "Some of these results are doubtful; see the notes after them.", "values": {"has_imaginary_modes": null, "highest_frequency_cm-1": 975, "optical_frequencies_at_gamma_cm-1": [47, 73, 77, 91, 92, 96, 101, 106, 109, 115, 119, 125, 127, 128, 135, 136, 145, 146, 154, 160, 165, 166, 170, 173, 179, 181, 187, 187, 193, 197, 198, 210, 216, 224, 224, 228, 249, 250, 270, 283, 302, 309, 337, 345, 361, 367, 376, 381, 387, 411, 424, 445, 455, 465, 486, 494, 507, 512, 516, 517, 525, 525, 606, 651, 837, 838, 890, 902, 903, 922, 936, 939], "highest_longitudinal_frequency_at_gamma_cm-1": 968, "frequencies_at_zone_boundary_cm-1": {"q = (1, 0, 0)": [13, 53, 57, 64, 69, 77, 87, 89, 97, 99, 108, 112, 114, 120, 122, 126, 134, 134, 136, 138, 145, 154, 156, 158, 159, 167, 169, 174, 180, 187, 191, 195, 196, 200, 213, 215, 227, 237, 238, 250, 272, 278, 298, 303, 312, 336, 352, 364, 370, 371, 379, 389, 414, 425, 447, 463, 485, 490, 493, 512, 512, 517, 518, 524, 526, 642, 651, 837, 838, 889, 903, 918, 935, 936, 951], "q = (1/2, 1/2, 0)": [35, 56, 65, 74, 77, 86, 92, 96, 100, 104, 106, 112, 116, 121, 128, 132, 135, 140, 143, 146, 150, 154, 162, 163, 166, 170, 175, 184, 187, 193, 197, 206, 208, 213, 218, 220, 223, 228, 237, 251, 254, 271, 278, 321, 328, 345, 352, 361, 371, 377, 380, 393, 398, 413, 438, 457, 462, 495, 498, 509, 509, 516, 525, 546, 582, 597, 629, 838, 838, 898, 914, 921, 922, 937, 939], "q = (0, 0, 1/2)": [41, 52, 58, 69, 72, 84, 92, 95, 102, 104, 106, 113, 114, 119, 122, 125, 132, 135, 143, 146, 149, 153, 154, 164, 167, 169, 170, 177, 180, 188, 190, 193, 200, 205, 206, 209, 228, 237, 247, 248, 260, 275, 290, 305, 309, 338, 354, 367, 368, 377, 379, 389, 412, 440, 446, 477, 483, 490, 493, 509, 511, 514, 516, 521, 533, 610, 648, 837, 841, 893, 897, 901, 925, 950, 965], "q = (1, 0, 1/2)": [42, 58, 69, 72, 77, 87, 96, 96, 97, 104, 106, 108, 110, 121, 121, 124, 129, 131, 142, 143, 152, 153, 154, 155, 164, 167, 172, 174, 183, 187, 191, 197, 200, 205, 216, 217, 224, 239, 239, 247, 268, 283, 286, 305, 308, 338, 352, 361, 370, 372, 383, 387, 422, 436, 461, 463, 470, 490, 493, 511, 514, 515, 519, 523, 525, 607, 649, 837, 841, 893, 899, 906, 910, 946, 975], "q = (1/2, 1/2, 1/2)": [42, 51, 77, 81, 82, 89, 94, 99, 101, 106, 113, 114, 116, 120, 123, 127, 133, 134, 138, 145, 149, 155, 160, 167, 177, 180, 180, 184, 193, 194, 195, 203, 205, 208, 214, 223, 226, 230, 237, 251, 254, 272, 277, 337, 337, 348, 353, 361, 363, 376, 386, 389, 394, 429, 433, 448, 470, 496, 498, 507, 509, 520, 523, 540, 578, 591, 628, 838, 839, 897, 906, 912, 919, 950, 951]}, "dispersion_cm-1": {"(ζ, 0, 0)": {"ζ = 0": [0, 0, 0, 54, 77, 79, 91, 92, 97, 101, 106, 110, 115, 119, 125, 127, 128, 135, 137, 146, 147, 154, 160, 165, 166, 171, 173, 181, 181, 187, 188, 195, 198, 198, 210, 222, 224, 228, 233, 249, 270, 283, 299, 302, 309, 337, 348, 366, 367, 376, 381, 389, 411, 426, 445, 455, 486, 487, 496, 512, 513, 516, 517, 525, 528, 641, 651, 837, 838, 890, 902, 922, 933, 939, 943], "ζ = 1/2*": [18, 31, 50, 58, 68, 84, 85, 91, 94, 97, 105, 111, 117, 119, 124, 125, 130, 135, 141, 142, 149, 152, 156, 162, 163, 168, 173, 175, 181, 186, 190, 194, 197, 199, 211, 218, 226, 232, 237, 250, 271, 281, 299, 302, 310, 337, 350, 364, 367, 375, 380, 389, 413, 426, 446, 458, 485, 488, 494, 512, 513, 517, 518, 524, 527, 641, 651, 837, 838, 890, 903, 920, 934, 937, 948], "ζ = 1": [13, 53, 57, 64, 69, 77, 87, 89, 97, 99, 108, 112, 114, 120, 122, 126, 134, 134, 136, 138, 145, 154, 156, 158, 159, 167, 169, 174, 180, 187, 191, 195, 196, 200, 213, 215, 227, 237, 238, 250, 272, 278, 298, 303, 312, 336, 352, 364, 370, 371, 379, 389, 414, 425, 447, 463, 485, 490, 493, 512, 512, 517, 518, 524, 526, 642, 651, 837, 838, 889, 903, 918, 935, 936, 951]}, "(0, ζ, 0)": {"ζ = 0": [0, 0, 0, 47, 73, 77, 91, 92, 96, 101, 108, 109, 115, 123, 126, 127, 133, 136, 144, 145, 148, 154, 162, 165, 167, 170, 179, 181, 184, 187, 193, 197, 197, 209, 210, 216, 224, 224, 230, 250, 269, 273, 283, 302, 322, 343, 345, 361, 367, 376, 381, 387, 411, 424, 445, 455, 465, 492, 494, 507, 515, 517, 524, 525, 571, 606, 651, 837, 838, 902, 903, 920, 924, 935, 940], "ζ = 1/2*": [33, 58, 60, 77, 77, 85, 94, 96, 102, 105, 106, 108, 118, 121, 124, 132, 134, 142, 144, 147, 148, 154, 156, 164, 168, 172, 178, 183, 186, 190, 199, 205, 208, 214, 217, 220, 223, 228, 237, 252, 253, 271, 278, 321, 329, 345, 353, 360, 374, 375, 378, 396, 396, 412, 438, 459, 460, 496, 497, 508, 510, 516, 525, 546, 582, 597, 629, 837, 838, 897, 914, 920, 923, 936, 939], "ζ = 1": [13, 53, 57, 64, 69, 77, 87, 89, 97, 99, 108, 112, 114, 120, 122, 126, 134, 134, 136, 138, 145, 154, 156, 158, 159, 167, 169, 174, 180, 187, 191, 195, 196, 200, 213, 215, 227, 237, 238, 250, 272, 278, 298, 303, 312, 336, 352, 364, 370, 371, 379, 389, 414, 425, 447, 463, 485, 490, 493, 512, 512, 517, 518, 524, 526, 642, 651, 837, 838, 889, 903, 918, 935, 936, 951]}, "(0, 0, ζ)": {"ζ = 0": [0, 0, 0, 47, 73, 77, 91, 92, 97, 101, 106, 111, 115, 119, 125, 127, 128, 135, 137, 147, 147, 160, 160, 165, 166, 173, 175, 181, 185, 187, 187, 194, 197, 198, 212, 216, 224, 228, 246, 249, 270, 283, 286, 302, 309, 337, 345, 367, 371, 376, 383, 397, 411, 440, 445, 455, 476, 487, 494, 512, 515, 516, 525, 525, 532, 614, 651, 837, 838, 890, 902, 907, 922, 939, 965], "ζ = 1/4*": [29, 34, 52, 59, 72, 84, 88, 94, 98, 99, 105, 112, 117, 119, 123, 127, 130, 136, 139, 143, 150, 153, 160, 163, 165, 167, 176, 179, 183, 186, 191, 195, 200, 200, 208, 220, 221, 234, 247, 248, 260, 281, 289, 304, 310, 337, 349, 366, 370, 377, 382, 393, 411, 440, 448, 459, 481, 489, 494, 512, 514, 515, 521, 522, 533, 612, 650, 837, 840, 891, 901, 902, 927, 942, 965], "ζ = 1/2": [41, 52, 58, 69, 72, 84, 92, 95, 102, 104, 106, 113, 114, 119, 122, 125, 132, 135, 143, 146, 149, 153, 154, 164, 167, 169, 170, 177, 180, 188, 190, 193, 200, 205, 206, 209, 228, 237, 247, 248, 260, 275, 290, 305, 309, 338, 354, 367, 368, 377, 379, 389, 412, 440, 446, 477, 483, 490, 493, 509, 511, 514, 516, 521, 533, 610, 648, 837, 841, 893, 897, 901, 925, 950, 965]}}, "density_of_states": {"bin_width_cm-1": 50, "percent_of_modes": [2, 10, 16, 15, 10, 5, 5, 8, 4, 5, 7, 2, 2, 0, 0, 0, 3, 1, 6, 1]}, "mean_frequency_cm-1": 330, "mean_frequency_by_element_cm-1": {"Sr": 140, "Rh": 251, "Si": 592, "O": 407}, "debye_temperature_of_the_mean_frequency_K": 633, "widest_gap_cm-1": 186, "branch_groups": [{"branches": 59, "range_cm-1": [0, 498], "kinetic_energy_percent": {"O": 51, "Sr": 41}}, {"branches": 8, "range_cm-1": [506, 651], "kinetic_energy_percent": {"O": 85}}, {"branches": 2, "range_cm-1": [837, 841], "kinetic_energy_percent": {"O": 99}}, {"branches": 6, "range_cm-1": [889, 975], "kinetic_energy_percent": {"O": 55, "Si": 44}}], "zero_point_energy_meV_per_atom": 61.3, "vibrational_free_energy_meV_per_atom": {"50 K": 61, "100 K": 59, "200 K": 46, "298 K": 26, "600 K": -74, "1000 K": -261}, "vibrational_entropy_J_per_K_mol_atoms": {"50 K": 2.1, "100 K": 7.1, "200 K": 16.3, "298 K": 23.6, "600 K": 38.7, "1000 K": 50.9}, "isochoric_heat_capacity_J_per_K_mol_atoms": {"50 K": 4.4, "100 K": 10.2, "200 K": 16.5, "298 K": 19.7, "600 K": 23.2, "1000 K": 24.2}, "isochoric_specific_heat_at_298_K_J_per_g_K": 0.454, "mean_on_site_force_constant_N_per_m": {"Sr": 122, "Rh": 510, "Si": 750, "O": 207}, "rms_displacement_along_one_axis_at_298_K_Å": null, "rms_displacement_along_one_axis_at_0_K_Å": null, "rms_displacement_by_axis_at_298_K_Å": null}, "structure": {"cell": {"a": 18.877, "b": 5.698, "c": 7.205, "beta": 110.23}, "sites": [["Sr", "4c", 0.0236, 0, 0.7987], ["Sr", "4c", 0.0908, 0.4817, 0.4563], ["Sr", "4c", 0.1654, 0.4992, 0.9897], ["Sr", "4c", 0.1849, 0.9949, 0.2896], ["Rh", "2a", 0, 0.501, 0], ["Si", "4c", 0.1737, 0.9726, 0.7063], ["O", "4c", 0.0386, 0.5042, 0.7549], ["O", "4c", 0.0775, 0.2596, 0.1345], ["O", "4c", 0.0773, 0.7383, 0.1336], ["O", "4c", 0.0908, 0.0212, 0.5383], ["O", "4c", 0.1742, 0.0292, 0.9283], ["O", "4c", 0.1965, 0.697, 0.6997], ["O", "4c", 0.2364, 0.1366, 0.6587]], "relaxed_in": "r²SCAN", "starting_structure": "a guess, made by putting other elements into another crystal's structure, and relaxing or resizing it with learned potentials"}, "ground_state": {"method": "r²SCAN", "program": "dft", "energy_above_hull_meV_per_atom": 1, "magnetic_order": "antiferromagnetic"}, "notes_on_the_results": {"notes": ["The mode of 13 cm⁻¹ at the zone-boundary point q = (1, 0, 0) is within the calculation's noise of zero, and so might be imaginary.", "The zone's boundary is listed only where a wave doubles the cell. The softest mode there has 47% of its kinetic energy on Sr and 39% on O. O moves furthest.", "A mode at Γ or on the zone's boundary is too soft, beside the calculation's noise, to be sure of its frequency or that it's real, so the displacements are unsettled and may be far off, and the sums at 50 to 200 K are less sure than the rest.", "The forces are those of its calculated antiferromagnetic order at 0 K.", "The remaining notes are on the crystal's structure and ground state.", "Without a U, the gap in r²SCAN of a compound with moments on an open d shell can be several times too narrow.", "The ground state leaves out spin–orbit coupling, which is strong on Rh, and can change or remove the moments, and with them the order and any gap."]}, "run_times": {"this_property": ["r²SCAN single point, 676 runs (spin-polarised): from 63 s (50 atoms, 96 k-points) to 13 min (100 atoms, 48 k-points) on 16 vCPUs, summing to 50 h.", "PBEsol+U single point, 3 runs (50 atoms, spin-polarised): from 39 s (18 k-points) to 85 s (64 k-points) on 16 vCPUs (AMD EPYC), summing to 2.8 min.", "PBEsol+U search for the lowest filling of the orbitals (50 atoms, 6 k-points, spin-polarised, light settings): 4.9 min on 4 vCPUs (AMD EPYC).", "PBEsol+U relaxation (50 atoms, 36 k-points, spin-polarised, 6 steps): 1.9 min on 16 vCPUs (AMD EPYC).", "PBEsol+U single point with band energies, 2 runs (50 atoms, 64 k-points, spin-polarised): 3.6 min (bands at 60 k-points) and 6.0 min (bands at 110 k-points) on 16 vCPUs (AMD EPYC).", "PBEsol+U DFPT permittivity and Born charges with their ground state (50 atoms, 36 k-points, further k-points of its own for the field's response, spin-polarised): 9.9 min on 16 vCPUs (Intel Xeon).", "phonopy, phonon spectrum and thermal properties from given force constants (25 atoms): 14 s on 4 vCPUs (AMD EPYC).", "phonopy, phonon density of states from given force constants (25 atoms): 7 s on 4 vCPUs (AMD EPYC).", "phonopy, phonon dispersion from given force constants (25 atoms): 2 s on 4 vCPUs (AMD EPYC).", "Together these used 799 vCPU-hours."]}}